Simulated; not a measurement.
{"formula": "SrYCu2", "space_group": "P4/mmm", "property": "orbital make-up of the electronic states", "method": {"name": "r²SCAN, with Löwdin's projections of the states", "program": "our DFT code", "known_error": "In our tests on 61 crystals, our DFT code and VASP agreed within 0.05 eV on a centre and 1 point on a share nine times in ten, but another choice of orbitals often changes a share by 10 to 60% of itself, and typically moves a centre by 0.1 eV, or by 0.3 for an early metal's d and 0.7 for a metal's p."}, "notes": ["Our DFT code projects the states on free atoms' orbitals, made orthogonal by Löwdin's method, and our own script averages over energy, so counts and shares are approximate.", "A shell's centre is the mean energy of the middle 80% of its filled states, over all its element's atoms, and its marks are the means around their 10% and 90% points. Its count includes its share of the bonds, so a formally empty shell has one too.", "Energies are from the Fermi level, and states are counted down to −12 eV, or −17 for Y 4d. A shell may have gaps between its marks, so its centre is a mean and needn't be a level. Weight in a distant band can pull a mark far out, and the centre too.", "Densities of states are of both spins, and are converged to about 5%, except beside narrow peaks and in dips. Those at the Fermi level are averaged over about 0.1 eV, so beside a steep edge they take in its tail.", "The rest of the states lies in shells that aren't named, such as most elements' outer s, or in no orbital, as between the atoms. Most metals' empty p shells aren't projected on, so their neighbours' counts and shares take in part of that weight.", "The empty d shell of Sr is projected on for the shares, and not for the counts.", "The d shells of Sr and Y are wide enough to take in part of the neighbours' states, so their weight in the filled states and at the Fermi level can be too high."], "values": {"filled_shells": {"Y 4d": {"electrons_per_atom": 2.5, "centre_eV": -1.93, "lower_mark_eV": -3.9, "upper_mark_eV": -0.2}, "Cu 3d": {"electrons_per_atom": 9.8, "centre_eV": -3.02, "lower_mark_eV": -3.5, "upper_mark_eV": -2.6}}, "states_at_the_fermi_level_per_eV_per_atom": 0.9, "mean_states_per_eV_per_atom_in_ranges_from_the_fermi_level": {"−1.5 to 0 eV": 0.47, "−0.3 to 0 eV": 0.75, "0 to 0.3 eV": 0.77, "0 to 1.5 eV": 0.66}, "shares_at_the_fermi_level_percent": {"Sr 4d": 32, "Y 4d": 32, "Cu 3d": 6, "the rest": 31}, "states_at_the_fermi_level_per_eV_per_atom_of_its_element": {"Sr 4d": 1.14, "Y 4d": 1.13, "Cu 3d": 0.11}}, "structure": {"cell": {"a": 3.615, "c": 7.236}, "sites": [["Sr", "1a", 0, 0, 0], ["Y", "1b", 0, 0, 0.5], ["Cu", "2h", 0.5, 0.5, 0.3072]], "relaxed_in": "r²SCAN", "starting_structure": "a guess, made by putting other elements into a known structure and scaling its cell"}, "ground_state": {"method": "r²SCAN", "program": "our DFT code", "energy_above_hull_meV_per_atom": 110, "magnetic_order": "none"}, "notes_on_the_results": {"notes": ["Within 1.5 eV of the Fermi level the density of states, per eV and atom and averaged over about 0.1 eV, is highest (0.90) at the Fermi level. Within 1.5 eV of the Fermi level it is lowest (0.21) at −1.30 eV."]}, "run_times": {"this_property": ["Our DFT code, r²SCAN single point with density of states, 2 runs (4 atoms, 500 k-points, 2,916-point k-mesh for the density of states): 24 to 29 s each on 4 vCPUs (AMD EPYC).", "Of these, the runs added for the analysis of the shells (methods run: r²SCAN) used 96 vCPU-seconds.", "Of these, the runs added for the analysis of the Fermi level (methods run: r²SCAN) used 1.9 vCPU-minutes.", "A calculation may also rest on runs that weren't added for it."]}}